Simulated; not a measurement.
{"property": "ideal tensile strength", "host": "ZrO2", "host_structure": "tetragonal", "load": "tension along [1 1 0]", "series": ["Ideal strengths of tetragonal ZrO2", "The ideal strength of tetragonal crystals in tension along [1 1 0]"], "definition": "The crystal is stretched along [1 1 0], which is z, with its atoms and the other five stresses relaxed. The x axis is along [0 0 1]. The ideal strength is the first peak of the true stress against the engineering strain, along a path that keeps the cell's periodicity and the symmetry that the load leaves. It is an upper bound for a crystal with no defects, and real ones usually fail far below it.", "method": "r²SCAN, PBEsol and RPBE each relaxed the crystal and followed its own path, in VASP 6.6.1 (a patched build), in a cell of 6 atoms with 256 k-points and Gaussian smearing of 0.07 eV. All values are from plane waves to 600 eV and the PAW datasets Zr_sv_GW and O_GW_new. Stresses were corrected for the basis's Pulay stress. An optimiser of ours relaxed whatever the load's symmetry leaves free, until what was left should change the stress by about 1% or 0.02 GPa, though a point, even the peak, can be some 6% high where the crystal is about to give way. The highest point was then nudged, within that symmetry, and relaxed again more tightly. A fall of under 2% or 0.03 GPa isn't counted as a peak. The peak is the highest calculated point, so its strain can be off by half a step, and its stress can be about 2% low. HSE06 is a single point at r²SCAN's peak, on 36 k-points. Its stress is the slope of its energy along that path, with r²SCAN's change to the finer mesh added, so it only estimates its own peak. The runs had no spin, and at the highest stress a start from parallel moments found no lower state. r²SCAN's path was tested near its highest stress, and further back if it was unstable there. The test took the phonons by finite displacements (Phonopy), at the 4 wavevectors of a supercell of 24 atoms with 27 k-points, and long waves in every direction from the elastic constants under that stress. It misses instabilities at other wavevectors, and any that has healed by that strain. Wavevectors are in the conventional cell's reciprocal vectors. A long wave's stiffness isn't given where a phonon at Γ is imaginary. Gaps are those on the k-mesh. There is no spin–orbit coupling, zero-point motion or temperature.", "known_errors": "On the cases calculated so far, the main method missed its check against published measurements, most of them taken from abstracts or at second hand: the limit in tension should be at least the strength of the best whiskers, nanowires and sheets, and was 2.4 times that at the median of 31 axes. But it was over 10% below in 5, mostly fcc metals along [1 1 0], whose measurements are themselves doubtful. Over all, the order was right in 84% of the pairs whose measurements differ by over 30%. In a sample of cases, a finer k-mesh with less smearing moved most peaks by under 1%, but several metals' by up to 7%. Where a curve pauses, the mesh can also decide whether that pause counts as the first peak, and so change the value severalfold. Single points in a second code, our DFT code, on the same structures gave most peak stresses within 2%, and all over 1 GPa within 6%. Where PBEsol's peak was estimated in the same way as HSE06's, as a test, it missed that functional's own by 1% at the median, but by over 10% in a few cases.", "peak_stress_GPa": {"r2SCAN": 97.1, "PBEsol": 94.2, "RPBE": 74.3, "HSE06": 104.7}, "strain_at_the_peak_percent": {"r2SCAN": 47.5, "PBEsol": 48.8, "RPBE": 40.0}, "how_the_path_ends": {"r2SCAN, PBEsol and RPBE": "The stress passes through a smooth peak."}, "peak_stress_over_modulus_under_this_load_r2SCAN": 0.226, "unstrained_crystal": {"space_group": "P4_2/nmc (137)", "conventional_cell_to_which_the_indices_refer": {"r2SCAN": {"a_ang": 3.601, "c_ang": 5.228}, "PBEsol": {"a_ang": 3.585, "c_ang": 5.179}, "RPBE": {"a_ang": 3.646, "c_ang": 5.373}}, "modulus_under_this_load_from_the_elastic_constants_r2SCAN_GPa": 430, "the_same_from_a_parabola_through_the_path's_first_three_points_r2SCAN_GPa": 431, "structure_r2SCAN": {"cell_ang": [[0.0, 2.547, 2.547], [0.0, -2.547, 2.547], [5.228, 0.0, 0.0]], "atoms_ang": ["Zr 0.000 0.000 0.000", "Zr 2.614 0.000 2.547", "O 1.029 -1.273 1.273", "O 3.643 -1.273 1.273", "O 1.585 1.273 1.273", "O 4.198 1.273 1.273"]}}, "path_r2SCAN": {"columns": ["strain_percent", "stress_GPa", "energy_meV_per_atom", "volume_change_percent", "strain_along_x_percent", "strain_along_y_percent", "the_Zr–O_bond_that_stretches_most_ang", "gap_eV"], "rows": ["0.0 | 0.0 | 0.0 | 0.0 | 0.0 | 0.0 | 2.399 | 4.59", "1.0 | 4.26 | 1.5 | 0.6 | -0.2 | -0.2 | 2.403 | 4.5", "2.5 | 10.5 | 9.2 | 1.6 | -0.3 | -0.6 | 2.416 | 4.35", "5.0 | 20.2 | 36.0 | 3.4 | -0.4 | -1.2 | 2.44 | 4.07", "7.5 | 29.1 | 78.6 | 5.3 | -0.2 | -1.8 | 2.471 | 3.79", "10.0 | 37.2 | 136.0 | 7.3 | 0.0 | -2.4 | 2.507 | 3.5", "12.5 | 44.9 | 206.5 | 9.4 | 0.4 | -3.1 | 2.542 | 3.21", "15.0 | 51.9 | 289.3 | 11.6 | 0.9 | -3.8 | 2.582 | 2.94", "17.5 | 58.3 | 383.3 | 14.0 | 1.5 | -4.4 | 2.625 | 2.68", "20.0 | 63.7 | 487.8 | 16.6 | 2.3 | -5.1 | 2.677 | 2.39", "22.5 | 69.3 | 601.9 | 19.1 | 3.1 | -5.7 | 2.721 | 2.1", "25.0 | 74.1 | 725.2 | 22.0 | 4.1 | -6.3 | 2.773 | 1.82", "27.5 | 78.7 | 857.1 | 24.8 | 5.2 | -6.9 | 2.822 | 1.56", "30.0 | 82.6 | 996.7 | 28.0 | 6.4 | -7.4 | 2.877 | 1.3", "32.5 | 86.1 | 1143.6 | 31.2 | 7.6 | -8.0 | 2.929 | 1.04", "35.0 | 89.1 | 1297.3 | 34.6 | 8.9 | -8.4 | 2.985 | 0.78", "37.5 | 91.7 | 1456.9 | 38.1 | 10.2 | -8.8 | 3.036 | 0.54", "40.0 | 93.6 | 1621.8 | 41.8 | 11.5 | -9.2 | 3.093 | 0.31", "42.5 | 95.4 | 1791.3 | 45.3 | 12.6 | -9.5 | 3.136 | 0.1", "47.5 | 97.1 | 2139.2 | 51.3 | 14.1 | -10.1 | 3.221 | 0.0", "50.0 | 96.2 | 2315.1 | 54.9 | 15.5 | -10.6 | 3.277 | 0.0", "52.5 | 95.7 | 2489.8 | 57.2 | 15.9 | -11.1 | 3.302 | 0.0", "55.0 | 94.4 | 2659.2 | 55.5 | 14.7 | -12.5 | 3.305 | 0.0"]}, "tests_of_stability_r2SCAN": {"columns": ["strain_percent", "lowest_phonon", "stiffness_of_the_softest_long_wave_GPa"], "rows": ["2.5 | 2.24 THz at Γ | 11.9", "5.0 | 0.54 THz at Γ | -23.2", "10.0 | 2.58i THz at q = (0.5, 0.5, 0) | –", "15.0 | 4.59i THz at q = (0.5, 0.5, 0) | –", "25.0 | 8.23i THz at Γ | –", "40.0 | 15.53i THz at Γ | –"]}, "path_PBEsol_strain_percent_and_stress_GPa": "0.0 -0.01; 1.0 4.19; 2.5 10.3; 5.0 19.7; 7.5 28.5; 10.0 36.2; 12.5 43.8; 15.0 50.6; 17.5 56.3; 20.0 61.7; 22.5 67.1; 25.0 71.8; 27.5 76.2; 30.0 80.0; 32.5 83.5; 35.0 86.5; 37.5 89.1; 40.0 91.1; 42.5 92.4; 45.0 93.1; 47.5 93.2; 48.8 94.2; 50.0 93.3; 52.5 93.1; 55.0 91.6", "path_RPBE_strain_percent_and_stress_GPa": "0.0 0.0; 1.0 3.54; 2.5 8.7; 5.0 16.8; 7.5 24.4; 10.0 31.3; 12.5 37.6; 15.0 43.4; 17.5 48.6; 20.0 53.4; 22.5 57.6; 25.0 61.5; 27.5 64.7; 30.0 67.9; 32.5 70.0; 35.0 72.0; 37.5 73.4; 40.0 74.3; 41.2 73.5; 41.9 73.9", "at_the_highest_stress_r2SCAN": {"space_group": "Ccce (68)", "stresses_xx_yy_zz_yz_xz_xy_GPa_tension_positive": [0.0, 0.03, 97.1, 0.0, 0.0, 0.0], "bonds_in_the_cell_with_their_lengths_unstrained_and_here_ang": ["8 Zr–O: 2.40 to 3.22", "8 Zr–O: 2.07 to 2.29"], "structure": {"cell_ang": [[0.0, 2.289, 3.756], [0.0, -2.289, 3.756], [5.967, 0.0, 0.0]], "atoms_ang": ["Zr 0.000 0.000 0.000", "Zr 2.983 0.000 3.756", "O 0.630 -1.145 1.878", "O 3.614 -1.145 1.878", "O 2.353 1.145 1.878", "O 5.336 1.145 1.878"]}}, "gaps_there_on_HSE06's_mesh_eV": {"HSE06": 0.21, "r2SCAN": 0.0}, "run_times": ["r²SCAN relaxation of the crystal, in VASP (6 atoms): 273 s on 16 vCPUs (AMD EPYC).", "r²SCAN relaxations along the path, in VASP, 2 runs (6 atoms): 177 to 1,324 s each on 16 vCPUs (AMD EPYC).", "r²SCAN single point at the peak, and a trial of moments, in VASP (6 atoms): 239 s on 16 vCPUs (AMD EPYC).", "HSE06 single point at the peak, in VASP (6 atoms): 506 s on 32 vCPUs (AMD EPYC).", "r²SCAN single point at the peak, in VASP (6 atoms): 24 s on 16 vCPUs (AMD EPYC).", "r²SCAN phonons and stiffness of the unstrained crystal, in VASP (24 atoms): 477 s on 32 vCPUs (AMD EPYC).", "r²SCAN phonons and stiffness of the strained crystal, in VASP, 6 runs (24 atoms): 478 to 1,235 s each on 32 vCPUs (AMD EPYC, Intel Xeon).", "PBEsol relaxation of the crystal, in VASP (6 atoms): 50 s on 16 vCPUs (AMD EPYC).", "PBEsol relaxations along the path, in VASP (6 atoms): 622 s on 16 vCPUs (AMD EPYC).", "RPBE relaxation of the crystal, in VASP (6 atoms): 67 s on 16 vCPUs (Intel Xeon).", "RPBE relaxations along the path, in VASP, 2 runs (6 atoms): 1,179 to 1,370 s each on 16 vCPUs (AMD EPYC)."]}